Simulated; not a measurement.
{"material": "Pnma Sr₂Si(010) on R-3m KPrTe₂(0001)", "family": "junctions of semiconductors and insulators", "design": {"substrate": "KPrTe2", "film": "Sr2Si", "fit": 1}, "method": "One abrupt interface between two stoichiometric slabs in vacuum, at 0 K, with the film strained to the substrate. Indices are on the axes of each space group's standard setting. Each crystal was relaxed beforehand in r²SCAN+rVV10 in VASP. The learned potential PET-MAD ranked its faces and endings, and with D3 chose the arrangement, and but for magnetic metals and some other magnets set the film's thinning and inner displacements and each slab's far face, which DFT holds as they are. r²SCAN+rVV10 in our DFT code (PAW, 480 eV, dipole correction) relaxed up to 6 Å on each side of the interface, and the same atoms of each slab alone, for up to three pairs of endings. The values are those of the pair with the highest work of separation less the cost of its two cuts, which is the potential's less what the bare slabs gain in DFT. Band edges are those of the unstrained bulk crystals in HSE06, plus any spin–orbit shift from r²SCAN in VASP, lined up by the atoms' potentials in each slab's middle, and followed to the interface along any field there.", "check_against_measurements": {"summary": "The valence offsets were compared with published measurements on 103 pairs, whatever face was measured, and the conduction offsets on 40, many of them derived from measured gaps. They were 0.91 and 0.93 eV off (root mean square). Half of the valence offsets were within 0.38 eV, but 19 missed by over 1 eV, and the worst by 3.9 eV. Sorted afterwards, those with a face that is said to be made neutral by a partly filled plane, or with a warning of a field, did no better than predicting no change, and those with a gap of over 6 eV were about 1.2 eV off. The work and the dipole are unchecked. About a fifth of the library was added after this comparison: most of its magnets, ordered alloys and semimetals, every crystal of over 24 atoms, and those with Pr, Nd or a noble gas.", "properties": {"valence offset": {"bar": "missed, with a mean error in a change of 0.92 eV, against a bar of 0.35 and 1.76 for predicting no change", "least_change_taken_as_resolved": "0.95 eV"}, "conduction offset": {"bar": "missed, with a mean error in a change of 0.70 eV, against a bar of 0.35 and 1.42 for predicting no change", "least_change_taken_as_resolved": "0.95 eV"}}}, "warnings": ["The 4f electrons of Pr are held in the core, as for a trivalent atom, by pslibrary's PAW files with an added f projector that was set by agreement with VASP.", "In real KPrTe₂, 4f levels can lie inside this gap, which may then be narrower, and neither code has them.", "Nothing tests how far the two crystals would react in time, or whether this interface could be grown. Other faces, endings or oxygen contents can give very different values."], "caution": "Some of these results are doubtful; see the notes after them.", "substrate": {"formula": "KPrTe2", "space_group": "R-3m", "lattice_lengths_A": [4.626, 4.626, 24.361], "face": "(0001)", "cells_in_the_ending": 2, "outer_planes_before_relaxing": "K, Te₂ at 2.3 Å", "on_the_relaxed_bare_face": "each element's outermost atom lies at a depth of 0.0 Å for K, 1.9 Å for Te and 3.7 Å for Pr", "hse06_gap_eV": 1.6, "r2scan_rvv10_gap_without_spin_orbit_coupling_eV": 1.53, "spin_orbit_coupling_included": true, "bare_ionisation_energy_eV": 2.29, "bare_electron_affinity_eV": 0.69}, "film": {"formula": "Sr2Si", "space_group": "Pnma", "lattice_lengths_A": [8.091, 5.12, 9.56], "face": "(010)", "cells_in_the_ending": 1, "outer_planes_before_relaxing": "Sr₄Si₂, Sr₄Si₂ at 2.6 Å", "on_the_relaxed_bare_face": "each element's outermost atom lies at a depth of 0.0 Å for Sr and 0.6 Å for Si", "note": "The lattice lengths are the unstrained crystal's, and the bare levels the strained film's.", "hse06_gap_eV": 0.79, "r2scan_rvv10_gap_without_spin_orbit_coupling_eV": 0.59, "spin_orbit_coupling_included": true, "bare_ionisation_energy_eV": 3.13, "bare_electron_affinity_eV": 2.34}, "fit": "1 cell of Sr₂Si(010) on 4 of KPrTe₂(0001), with [100] along [1-100], in 74.1 Å² and 102 atoms; the film is strained by −1.0% and −3.2% in the plane and +1.8% along its normal", "values": {"valence_offset_eV": 1.32, "conduction_offset_eV": 0.51, "work_of_separation_J_per_m2": 0.41, "shortest_distance_across_A": 3.23, "interface_dipole_eV": 2.16, "alignment": "staggered (type II), with the lower conduction edge in KPrTe₂ and the higher valence edge in Sr₂Si"}, "standard_errors": {"valence_offset_eV": 0.2, "conduction_offset_eV": 0.2, "interface_dipole_eV": 0.2}, "definitions": {"valence_offset_eV": "The film's valence edge less the substrate's.", "conduction_offset_eV": "The film's conduction edge less the substrate's.", "work_of_separation_J_per_m2": "The energy to part the interface into two relaxed slabs, with the film still strained.", "shortest_distance_across_A": "The shortest distance between an atom of the substrate and one of the film.", "interface_dipole_eV": "How far joining raises the film's levels against the substrate's, from where a common vacuum level puts them.", "standard_errors": "Rough allowances for tied endings, a field in a slab, charge in r²SCAN's bands or a semimetal's gap on the k-mesh. They aren't statistical, and leave out the method's own error."}, "search": ["the learned potential PET-MAD, with D3's dispersion, relaxed 32 placings, and has a work of separation of 0.49 J/m² for this one", "KPrTe₂(0001) is made neutral by a partly filled outer plane, and ends, before relaxing and in 2 cells of its face, in K, Te₂ at 2.3 Å", "Sr₂Si ends, before relaxing and in one cell of its face, in Sr₄Si₂, Sr₄Si₂ at 2.6 Å", "the potential has no spin, and was given La in place of Pr"], "other_endings": [], "bonding": "shortest distance across 3.23 Å (Sr–Te, the film's atom first); contacts within 1.17 times their covalent radii and 0.7 Å of both atoms' shortest: Sr–Te 4.0 per nm² at 3.23–3.82 Å, Si–K 2.7 per nm² at 3.27–3.44 Å, Sr–K 4.0 per nm² at 3.51–3.94 Å", "structure": {"cell_A": [[-6.939, -4.006, 0.0], [4.626, -8.013, 0.0], [0.0, 0.0, 60.48]], "symbols": "K Te Te Pr Pr Te Te K K Te Te Pr Pr Te Te K K Te Te Pr Pr Te Te K K Te Te Pr Pr Te Te K K Te Te Pr Pr Te Te K K Te Te Pr Pr Te Te K Sr Sr Sr Sr Si Si Sr Sr Sr Sr Si Si Sr Sr Sr Sr Si Si Sr Sr Sr Sr Si Si Sr Sr Sr Sr Si Si Sr Sr Sr Sr Si Si Sr Sr Sr Sr Si Si Sr Sr Sr Sr Si Si Sr Sr Sr Sr Si Si", "substrate_atoms": 48, "positions_from_the_learned_potential_A": [[-2.34, -4.02, 6.56], [-4.65, -5.36, 8.5], [-2.29, -1.33, 8.48], [0.02, -2.67, 10.29], [-4.65, -2.68, 10.3], [-2.31, -4.01, 12.1], [-0.0, -0.0, 12.1], [-2.31, -1.34, 14.37], [-4.63, -5.34, 14.37], [-4.63, -2.67, 16.65], [0.0, -2.67, 16.65], [-6.94, -4.01, 18.43], [-2.31, -4.01, 18.43], [-2.31, -1.34, 20.22], [-4.63, -5.34, 20.22], [0.0, -2.67, 22.49], [-4.63, -2.67, 22.49], [-2.31, -4.01, 24.77], [-6.94, -4.01, 24.77], [-4.58, -5.36, 26.52], [2.31, -9.34, 26.54], [0.11, -2.52, 28.36], [-4.75, -2.8, 28.51], [-2.07, -3.99, 30.02], [-0.02, -8.03, 6.56], [-2.33, -9.36, 8.5], [0.02, -5.33, 8.48], [2.33, -6.67, 10.29], [-2.33, -6.69, 10.3], [-0.0, -8.01, 12.1], [2.31, -4.01, 12.1], [0.0, -5.34, 14.37], [-2.31, -9.35, 14.37], [-2.31, -6.68, 16.65], [2.31, -6.68, 16.65], [-4.63, -8.01, 18.43], [0.0, -8.01, 18.43], [-0.0, -5.34, 20.22], [-2.31, -9.35, 20.22], [2.31, -6.68, 22.49], [-2.31, -6.68, 22.49], [0.0, -8.01, 24.77], [-4.63, -8.01, 24.77], [-2.32, -9.36, 26.56], [-0.02, -5.32, 26.54], [2.23, -6.63, 28.36], [-2.3, -6.77, 28.41], [0.08, -8.21, 30.49], [-1.78, -6.45, 53.16], [1.1, -3.42, 53.16], [-4.56, -3.4, 53.92], [2.36, -7.34, 53.92], [-2.17, -9.5, 53.31], [-1.74, -2.24, 53.32], [0.21, -9.22, 50.96], [-0.31, -0.3, 50.96], [-1.67, -3.87, 50.79], [-3.55, -8.61, 50.78], [0.61, -6.08, 51.01], [-4.33, -5.53, 51.01], [-1.7, -6.46, 48.26], [1.11, -3.32, 48.25], [-4.53, -3.82, 48.26], [2.0, -7.1, 48.26], [-2.08, -9.63, 48.26], [-1.83, -2.08, 48.26], [0.17, -9.23, 45.65], [-0.33, -0.34, 45.65], [-1.63, -3.85, 45.65], [-3.53, -8.58, 45.65], [0.54, -6.06, 45.65], [-4.33, -5.59, 45.65], [-1.7, -6.46, 43.05], [1.11, -3.32, 43.04], [-4.53, -3.82, 43.05], [2.0, -7.1, 43.05], [-2.08, -9.63, 43.05], [-1.83, -2.08, 43.05], [0.17, -9.23, 40.44], [-0.33, -0.34, 40.44], [-1.63, -3.85, 40.44], [-3.53, -8.58, 40.44], [0.54, -6.06, 40.44], [-4.33, -5.59, 40.44], [-1.7, -6.46, 37.84], [1.11, -3.32, 37.84], [-4.53, -3.82, 37.84], [2.0, -7.1, 37.84], [-2.08, -9.63, 37.84], [-1.83, -2.08, 37.84], [0.28, -9.13, 35.18], [-0.34, -0.21, 34.84], [-1.59, -3.76, 35.27], [-3.57, -8.7, 35.32], [0.54, -5.99, 35.31], [-4.29, -5.59, 35.08], [-1.74, -6.53, 33.16], [1.25, -3.62, 32.72], [-4.35, -3.52, 32.47], [4.08, -7.87, 30.61], [-2.05, -9.62, 32.85], [-1.58, -2.17, 32.66]], "relaxed_positions_A": [[-2.34, -4.02, 6.56], [-4.65, -5.36, 8.5], [-2.29, -1.33, 8.48], [0.02, -2.67, 10.29], [-4.65, -2.68, 10.3], [-2.31, -4.01, 12.1], [0.0, 0.0, 12.1], [-2.31, -1.34, 14.37], [-4.63, -5.34, 14.37], [-4.63, -2.67, 16.65], [0.0, -2.67, 16.65], [-6.94, -4.01, 18.43], [-2.31, -4.01, 18.43], [-2.31, -1.34, 20.22], [-4.63, -5.34, 20.22], [0.0, -2.67, 22.49], [-4.63, -2.67, 22.49], [-2.31, -4.01, 24.77], [-6.94, -4.01, 24.77], [-4.59, -5.36, 26.52], [2.31, -9.34, 26.54], [0.08, -2.56, 28.28], [-4.71, -2.77, 28.38], [-2.07, -4.02, 30.07], [-0.02, -8.03, 6.56], [-2.33, -9.36, 8.5], [0.02, -5.33, 8.48], [2.33, -6.67, 10.29], [-2.33, -6.69, 10.3], [0.0, -8.01, 12.1], [2.31, -4.01, 12.1], [0.0, -5.34, 14.37], [-2.31, -9.35, 14.37], [-2.31, -6.68, 16.65], [2.31, -6.68, 16.65], [-4.63, -8.01, 18.43], [0.0, -8.01, 18.43], [0.0, -5.34, 20.22], [-2.31, -9.35, 20.22], [2.31, -6.68, 22.49], [-2.31, -6.68, 22.49], [0.0, -8.01, 24.77], [-4.63, -8.01, 24.77], [-2.32, -9.36, 26.54], [-0.02, -5.32, 26.53], [2.24, -6.65, 28.32], [-2.3, -6.75, 28.31], [0.05, -8.26, 30.53], [-1.78, -6.4, 53.29], [1.1, -3.37, 53.28], [-4.55, -3.35, 54.04], [2.36, -7.3, 54.04], [-2.17, -9.45, 53.43], [-1.74, -2.2, 53.45], [0.22, -9.18, 51.08], [-0.31, -0.25, 51.09], [-1.66, -3.82, 50.91], [-3.55, -8.56, 50.91], [0.61, -6.03, 51.14], [-4.33, -5.49, 51.13], [-1.69, -6.42, 48.38], [1.11, -3.28, 48.38], [-4.53, -3.78, 48.38], [2.0, -7.05, 48.38], [-2.08, -9.59, 48.38], [-1.83, -2.03, 48.38], [0.17, -9.18, 45.78], [-0.33, -0.29, 45.78], [-1.62, -3.81, 45.78], [-3.53, -8.54, 45.78], [0.55, -6.01, 45.78], [-4.33, -5.55, 45.78], [-1.69, -6.42, 43.17], [1.11, -3.28, 43.17], [-4.53, -3.78, 43.17], [2.0, -7.05, 43.17], [-2.08, -9.59, 43.17], [-1.83, -2.03, 43.17], [0.17, -9.18, 40.57], [-0.33, -0.29, 40.57], [-1.62, -3.81, 40.57], [-3.53, -8.54, 40.57], [0.55, -6.01, 40.57], [-4.33, -5.55, 40.57], [-1.69, -6.42, 37.96], [1.11, -3.28, 37.96], [-4.53, -3.78, 37.96], [2.0, -7.05, 37.96], [-2.08, -9.59, 37.96], [-1.83, -2.03, 37.96], [0.28, -9.06, 35.32], [-0.37, -0.18, 34.98], [-1.59, -3.72, 35.41], [-3.56, -8.67, 35.45], [0.55, -5.93, 35.44], [-4.28, -5.57, 35.21], [-1.72, -6.49, 33.33], [1.25, -3.63, 32.94], [-4.36, -3.53, 32.69], [4.04, -7.84, 30.72], [-2.05, -9.59, 32.9], [-1.57, -2.17, 32.71]], "largest_force_eV_per_A": 0.025}, "notes_on_the_results": {"warnings": ["KPrTe₂'s bare levels, and so the dipole, are those of its partly filled plane, and may be far from a real surface's. So may the line-up, where the crystals hardly bond.", "The slab of Sr₂Si carries a field, by which its levels are put 0.12 eV higher at the interface than in its middle. The values are less sure for that.", "In r²SCAN's narrower gaps the two crystals' bands overlap, so charge that passes between them may make the offsets too small.", "The joined cell has rearranged, moving an atom of Sr in Sr₂Si by 3.0 Å, and another search could end elsewhere."]}, "run_times": ["structure search with the learned potential PET-MAD and D3 (102 atoms): 165 s on 16 vCPUs (AMD EPYC).", "r²SCAN+rVV10 potentials and edges of a bulk crystal in our DFT code, 2 runs (4 to 12 atoms): 6 to 7 s each on 16 vCPUs (AMD EPYC, Intel Xeon).", "HSE06 band edges of a bulk crystal in our DFT code (4 atoms): 36 s on 16 vCPUs (AMD EPYC).", "HSE06 band edges of a bulk crystal in our DFT code (12 atoms): 10 s on 16 vCPUs (AMD EPYC).", "r²SCAN+rVV10 relaxation of a slab in our DFT code, 3 runs (48 to 102 atoms): 48 to 554 s each on 16 vCPUs (AMD EPYC, Intel Xeon).", "r²SCAN+rVV10 single point of a slab in our DFT code, 3 runs (48 to 102 atoms): 36 to 157 s each on 16 vCPUs (AMD EPYC)."]}